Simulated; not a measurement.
{"formula": "Lu11Y5O24", "space_group": "C2", "property": "effective masses", "method": {"name": "r²SCAN without spin–orbit coupling or phonons, as the bare bands' conductivity masses, averaged over each edge's carriers at 300 K", "program": "The DFT code and BoltzTraP2 26.3.1", "known_error": "We have no test on bands as narrow as its holes', whose masses depend strongly on the functional, and whose real carriers often hop as small polarons, while in our tests the electrons' masses of 12 semiconductors were 8% off HSE06's."}, "notes": ["A carrier's mass is the harmonic mean over directions.", "The distance to the next band is the least at one k-point, among the states within 0.1 eV of the edge.", "r²SCAN puts lutetium's filled 4f level too high, so it may form the valence top here or mix into it, where a real crystal's doesn't.", "The remaining notes are on the crystal's structure and ground state.", "The gap in r²SCAN is typically 20 to 30% too narrow, by our tests."], "values": {"electron_mass_mₑ": 0.49, "electron_density_of_states_mass_mₑ": 0.48, "effective_density_of_conduction_states_at_300_K_per_cm3": 8.3e+18, "conduction_bottom_at": "Γ", "distance_to_the_next_conduction_band_eV": 0.65, "hole_mass_mₑ": 4.3, "hole_masses_by_direction_mₑ": {"at 13° from a": 3.8, "at 13° from the normal to the ab plane": 4.2, "along b": 5.0}, "hole_density_of_states_mass_mₑ": 5.7, "effective_density_of_valence_states_at_300_K_per_cm3": 3.5e+20, "valence_top_at": "Γ", "distance_to_the_next_valence_band_eV": 0.01}, "structure": {"cell": {"a": 14.745, "b": 10.435, "c": 10.433, "beta": 134.96}, "sites": [["Lu", "2a", 0, 0, 0], ["Lu", "2a", 0, 0.5003, 0], ["Lu", "2b", 0, 0.4363, 0.5], ["Lu", "4c", 0.0318, 0.219, 0.7824], ["Lu", "4c", 0.0324, 0.7177, 0.2821], ["Lu", "4c", 0.2493, 0.4687, 0.0307], ["Lu", "4c", 0.2495, 0.4681, 0.5318], ["Y", "2b", 0, 0.9371, 0.5], ["Y", "4c", 0.2494, 0.2176, 0.2493], ["Y", "4c", 0.2491, 0.7194, 0.2482], ["O", "4c", 0.1065, 0.3486, 0.0071], ["O", "4c", 0.1066, 0.5877, 0.5071], ["O", "4c", 0.1064, 0.8488, 0.2059], ["O", "4c", 0.1088, 0.0901, 0.7104], ["O", "4c", 0.1187, 0.6183, 0.9756], ["O", "4c", 0.1195, 0.1182, 0.2631], ["O", "4c", 0.1196, 0.3175, 0.4768], ["O", "4c", 0.1208, 0.8172, 0.766], ["O", "4c", 0.1502, 0.0747, 0.0201], ["O", "4c", 0.15, 0.3626, 0.7804], ["O", "4c", 0.151, 0.5749, 0.2811], ["O", "4c", 0.1527, 0.8593, 0.5208]], "relaxed_in": "r²SCAN", "starting_structure": "a guess, made by putting other elements into another crystal's structure, and relaxing or resizing it with learned potentials"}, "ground_state": {"method": "r²SCAN", "program": "dft", "energy_above_hull_meV_per_atom": 2, "magnetic_order": "none"}, "run_times": {"this_property": ["r²SCAN single point with band energies, 7 runs (40 atoms, 24 k-points): from 32 s (bands at 32 k-points) to 3.5 min (bands at 160 k-points) on 16 vCPUs, summing to 15 min.", "BoltzTraP2, band interpolation and Boltzmann transport (40 atoms, 13 bands, 383 irreducible k-points): 5 s on 4 vCPUs (AMD EPYC).", "Together these used 4.1 vCPU-hours."]}}